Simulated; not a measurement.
{"property": "nucleation of a metal on a surface: a small cluster, flat against heaped", "metal": "In", "atoms": 5, "substrate": "bare β-Si₃N₄(0001)", "series": ["In clusters on bare β-Si₃N₄(0001), by the number of atoms", "Clusters of 5 atoms on bare β-Si₃N₄(0001), by the metal", "Clusters of 5 In atoms, by the substrate"], "slab": "The slab was cut from the bulk crystal, with five atomic planes. Its lowest layers are held at the bulk's places, and their cut bonds are capped with H. Its top was annealed with the learned potential PET-MAD-S 1.6, and r²SCAN+rVV10 then chose among several forms. Its cell has 123 atoms. This is the cleaved face, whose threefold Si and twofold N atoms have states in the gap. The crystal's own narrow channels run straight through the slab, to its held back. So a structure in which the slab's atoms have moved far can count some of that gain as binding.", "method": "Plane-wave PAW DFT, with a dipole correction, a 2×2 k-mesh and 0.03 eV of Gaussian smearing, from which the energies are extrapolated to none. r²SCAN+rVV10 (cutoff 510 eV) chose the structures. PBEsol (510 eV) and rev-vdW-DF2 (510 eV) relaxed those again wherever they give a value, with no wider search. All are on r²SCAN+rVV10's lattice. In the DFT code each final energy had a search for lower electronic states with collinear spins, which doesn't try every magnetic order. There is no spin–orbit, zero-point or thermal term, and no vibrations were calculated. The free atom is in each method's lowest state, which needn't be the real atom's.", "search": "The learned potentials PET-MAD-S v1.6.0 and PET-OMat-S v1.0.0 (with D3) and a third one relaxed 470 random, grown and altered starts, and any that split or came within 4.3 Å of its periodic image was dropped. r²SCAN+rVV10 at 450 eV on a 1×1 k-mesh shifted off Γ began to relax 21 of their low structures, and went on with 9, of which 5 had the full settings. A potential also chose some of the relaxations' steps, but every structure here ends on DFT's own forces (at most 0.06 eV/Å, or 0.08 in the other relaxed methods).", "definitions": "A cluster is heaped if an atom sits on top of others, or stands over 1.2 Å above one and clearly further from the slab, so an upright one counts. Any other is called flat, and can be tilted, puckered or even three-dimensional. Either may be a saddle. One under which a bond of the slab has parted counts apart, as reacted. Reactions, alloying and defects weren't searched for. But for their difference, the energies are of the lower of flat and heaped, and a positive binding is a gain.", "known_errors": "This method missed our own marks against measurements. In r²SCAN+rVV10, dimers' binding on metals had a median error of 47% (0.09 eV; always guessing the measured median gives 34%), too strong in 6 of 14, with the right sign in 10 of 11 changes over 0.1 eV. Lone atoms' binding, nearly all on metals, had a median error of 26% (0.53 eV; always guessing the measured median gives 15%), too strong in 21 of 26, with the right sign in 48 of 62 changes over 0.1 eV. Whether the flat cluster of six is the lower gave the observed wetting in 50 of 59 pairs, and wrongly said 'wets' in 9 and 'does not wet' in 0, while guessing that metals alone are wetted gets 50. No nitride, silica or passivated face was among these. A search of twice the effort from another seed, on 25 random pairs of this sort, ended over 0.1 eV lower for 8 of 129 structures and as much higher for 1 (by at most 1.2 eV, or 11% of that one's binding against free atoms). It found 6 forms that the first hadn't, and missed 3. With a denser mesh (and a metal one layer thicker) or a wider sheet, the binding per atom of 12 clusters of four against free atoms moved by at most 0.09 eV (2%). Heaped less flat moved by at most 0.11 eV (10% of its mean size), but for one case whose new search missed the lowest heap, by 2.0 eV.", "doubts": ["Some of these results are doubtful; see the notes after them."], "energies_eV": {"heaped less flat, for the whole cluster (positive if flat is lower)": {"r²SCAN+rVV10": 1.08, "PBEsol": 0.92}, "binding per atom, against lone adatoms": {"r²SCAN+rVV10": 0.29, "PBEsol": 0.35, "rev-vdW-DF2": 0.24}, "binding of the last atom, against a lone adatom": {"r²SCAN+rVV10": 0.62, "PBEsol": 0.6, "rev-vdW-DF2": 0.5}, "binding per atom, against free atoms": {"r²SCAN+rVV10": 3.38, "PBEsol": 3.31, "rev-vdW-DF2": 3.13}, "binding against two clusters, of 3 and 2 atoms": {"r²SCAN+rVV10": 0.54, "PBEsol": 0.44, "rev-vdW-DF2": 0.57}}, "agreement_on_the_sign": {"heaped less flat, for the whole cluster (positive if flat is lower)": "all 2 methods agree", "binding per atom, against lone adatoms": "all 3 methods agree"}, "changes_of_form": ["In rev-vdW-DF2 the heaped cluster fell apart.", "Of the heaped structures that r²SCAN+rVV10 followed, 5 became flat. So the one that is given may be barely stable, or a saddle."], "structures_in_r²SCAN+rVV10": {"surface_cell_ang": [[13.16, 0.0], [-6.58, 11.4]], "flat": {"shape": "planar", "raised_atoms": 0, "distances_between_neighbours_ang": [2.92, 3.09, 3.26, 3.41], "each_atom's_nearest_in_the_slab_ang": ["N 2.27", "N 2.22", "N 2.23", "N 2.28", "N 2.45, N 2.53, Si 2.68"], "heights_over_the_clean_slab's_highest_atom_but_H_ang": [1.23, 1.47, 1.36, 1.54, 1.15], "largest_move_of_a_slab_atom_but_H_ang": 0.39, "bader_charge_e": 2.8, "atoms'_Hirshfeld_moments_muB": [0.0, 0.5, 0.0, 0.0, 0.0], "moment_of_the_cell_muB": 1.0, "highest_filled_and_lowest_empty_level_on_the_mesh_from_the_vacuum_eV": [-4.51, -3.58], "binding_within_the_cluster_lifted_off_and_frozen_eV": 5.03, "binding_of_that_frozen_cluster_to_the_slab_eV": 11.89, "distance_to_its_periodic_image_ang": 5.6, "atoms_from_its_middle_ang": ["In -3.51 2.68 -0.12", "In -1.67 -2.89 0.12", "In 1.88 -0.16 0.01", "In -1.49 0.36 0.19", "In 4.78 0.00 -0.20"], "nearest_slab_atoms_ang": ["N -2.73 -2.00 -1.62", "N 1.44 -1.63 -1.61", "N -5.20 2.21 -1.56", "N -0.92 1.68 -1.58", "N 3.86 1.77 -1.62", "N 5.58 -1.96 -1.57", "Si 0.76 1.54 -1.58", "Si 0.40 -2.94 -1.57", "Si -3.37 -0.42 -1.54", "Si 6.95 0.85 -1.53", "N -2.95 3.16 -2.90", "Si 4.35 0.99 -3.07", "N 3.64 -0.61 -2.98", "Si 1.91 -0.82 -3.04", "Si -4.69 2.97 -3.00", "Si -2.27 -2.82 -3.03", "N 6.06 0.79 -3.06", "N 1.27 0.80 -3.10", "N -2.70 5.57 -1.56", "N -0.53 -3.04 -3.06"]}, "heaped": {"shape": "three-dimensional", "raised_atoms": 1, "distances_between_neighbours_ang": [2.8, 2.92, 3.1, 3.23, 3.69], "each_atom's_nearest_in_the_slab_ang": ["N 2.19", "N 2.47, N 2.52, Si 2.65", "N 2.33, Si 2.62", "N 2.24", "Si 3.51"], "heights_over_the_clean_slab's_highest_atom_but_H_ang": [1.38, 1.23, 1.23, 1.42, 3.02], "largest_move_of_a_slab_atom_but_H_ang": 0.37, "bader_charge_e": 2.4, "atoms'_Hirshfeld_moments_muB": [0.1, 0.0, 0.0, 0.1, 0.3], "moment_of_the_cell_muB": 1.0, "highest_filled_and_lowest_empty_level_on_the_mesh_from_the_vacuum_eV": [-4.44, -3.81], "binding_within_the_cluster_lifted_off_and_frozen_eV": 5.63, "binding_of_that_frozen_cluster_to_the_slab_eV": 10.21, "distance_to_its_periodic_image_ang": 7.6, "atoms_from_its_middle_ang": ["In -0.49 2.22 -0.27", "In -0.50 -1.97 -0.43", "In -3.30 -1.97 -0.43", "In 3.14 1.56 -0.24", "In 1.15 0.15 1.36"], "nearest_slab_atoms_ang": ["N 0.21 3.50 -1.90", "N 2.57 0.18 -1.91", "N -3.97 -3.63 -1.91", "N -1.65 -0.35 -1.90", "N 0.16 -3.92 -1.87", "Si -2.26 1.24 -1.87", "Si -4.83 -0.44 -1.90", "Si 1.57 -1.15 -1.87", "Si 1.88 3.30 -1.87", "Si -3.55 -2.81 -3.37", "Si -1.13 -1.06 -3.35", "N 5.00 3.49 -1.86", "Si 3.07 0.96 -3.35", "N -4.23 -1.24 -3.38", "N 0.62 -1.25 -3.35", "N -1.82 -2.66 -3.33", "Si -0.78 3.55 -3.30", "N -1.81 2.13 -3.34", "N 2.40 2.57 -3.38"]}}, "lone_adatom": {"binding_against_the_free_atom_eV": {"r²SCAN+rVV10": 3.1, "PBEsol": 2.97, "rev-vdW-DF2": 2.89}, "in_r²SCAN+rVV10": {"each_atom's_nearest_in_the_slab_ang": ["N 2.51, N 2.64, Si 2.79"], "heights_over_the_clean_slab's_highest_atom_but_H_ang": [1.33], "largest_move_of_a_slab_atom_but_H_ang": 0.33, "bader_charge_e": 0.64, "atoms'_Hirshfeld_moments_muB": [0.4], "moment_of_the_cell_muB": 1.0, "highest_filled_and_lowest_empty_level_on_the_mesh_from_the_vacuum_eV": [-5.09, -3.7]}}, "free_atom's_unpaired_electrons": {"r²SCAN+rVV10": 1.0, "PBEsol": 1.0, "rev-vdW-DF2": 1.0, "HSE06+D3(BJ)": 1.0}, "clean_slab_in_r²SCAN+rVV10": {"band_edges_from_the_vacuum_on_a_3x3_mesh_through_Gamma_eV": [-6.19, -3.34]}, "other_runs": "Those of the lone adatom, the clean slab and the other references are in this pair's record of two atoms, and each smaller cluster's in its own.", "notes_on_the_results": {"doubts": ["The program questioned the state or energy of the flat cluster of 4 in HSE06+D3(BJ) (dispersion_reference_change)."]}, "run_times": ["relaxations with a learned potential, and not DFT, 5 runs (128 atoms): 1 to 35 s each on one shared H100.", "search for a cluster's structures on the learned potential PET-MAD-S v1.6.0 (128 atoms): 1,655 s on 8 vCPUs (AMD EPYC).", "search for a cluster's structures on the learned potential PET-OMat-S v1.0.0 (128 atoms): 874 s on 8 vCPUs (AMD EPYC).", "r²SCAN+rVV10 points of a first look at a cluster, in the DFT code, 9 runs (128 atoms): 81 to 147 s each on 8 vCPUs (AMD EPYC, Intel Xeon).", "r²SCAN+rVV10 points of a first look at a cluster (first steps chosen on PET-MAD-S v1.6.0, corrected to them), in the DFT code, 7 runs (128 atoms): 112 to 352 s each on 8 vCPUs (AMD EPYC, AMD EPYC 9755, Intel Xeon).", "r²SCAN+rVV10 points of a first look at a cluster (first steps chosen on PET-OMat-S v1.0.0, corrected to them), in the DFT code, 5 runs (128 atoms): 111 to 342 s each on 8 vCPUs (AMD EPYC, Intel Xeon).", "r²SCAN+rVV10 points that relax a cluster (first steps chosen on PET-OMat-S v1.0.0, corrected to them), in the DFT code, 3 runs (128 atoms): 366 to 2,233 s each on 8 vCPUs (Intel Xeon).", "r²SCAN+rVV10 points that relax a cluster, in the DFT code, 4 runs (128 atoms): 105 to 146 s each on 8 vCPUs (AMD EPYC, Intel Xeon).", "r²SCAN+rVV10 points that relax a cluster (first steps chosen on PET-MAD-S v1.6.0, corrected to them), in the DFT code, 2 runs (128 atoms): 405 to 585 s each on 8 vCPUs (AMD EPYC).", "r²SCAN+rVV10 points that relax a cluster, with the search for lower states (first steps chosen on PET-MAD-S v1.6.0, corrected to them), in the DFT code (128 atoms): 1,106 s on 16 vCPUs (Intel Xeon).", "r²SCAN+rVV10 points that relax a cluster, with the search for lower states (first steps chosen on PET-OMat-S v1.0.0, corrected to them), in the DFT code (128 atoms): 535 s on 16 vCPUs (AMD EPYC).", "r²SCAN+rVV10 points that relax a cluster, with the search for lower states, in the DFT code, 4 runs (128 atoms): 521 to 1,000 s each on 16 vCPUs (AMD EPYC, Intel Xeon).", "PBEsol points that relax a cluster, with the search for lower states (first steps chosen on PET-MAD-S v1.6.0, corrected to them), in the DFT code (128 atoms): 130 s on 16 vCPUs (AMD EPYC).", "rev-vdW-DF2 points that relax a cluster, with the search for lower states (first steps chosen on PET-MAD-S v1.6.0, corrected to them), in the DFT code (128 atoms): 1,187 s on 16 vCPUs (Intel Xeon).", "r²SCAN+rVV10 single points of a cluster lifted off its slab, with the search for lower states, in the DFT code, 2 runs (5 atoms): 464 to 546 s each on 8 vCPUs (AMD EPYC, Intel Xeon).", "PBEsol points that relax a cluster, with the search for lower states, in the DFT code (128 atoms): 210 s on 16 vCPUs (Intel Xeon).", "rev-vdW-DF2 points that relax a cluster, with the search for lower states, in the DFT code (128 atoms): 578 s on 16 vCPUs (AMD EPYC)."]}